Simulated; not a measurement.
{"formula": "Gd4SiCl6", "space_group": "Pbam", "property": "altermagnetism and spin splitting", "method": {"name": "r²SCAN+rVV10", "program": "dft", "known_error": "Its classing of a given order agreed with a second analysis for all 137 antiferromagnets in our tests, so it is as sure as the calculated order and structure."}, "notes": ["The remaining notes are on the crystal's structure and ground state.", "Without a U, r²SCAN+rVV10 can turn an insulating oxide or halide with moments into a metal."], "caution": "The crystal's structure or ground state is in some doubt; see the notes after the results.", "structure": {"cell": {"a": 12.684, "b": 13.455, "c": 3.986}, "sites": [["Gd", "4g", 0.1158, 0.1697, 0], ["Gd", "4h", 0.1288, 0.9218, 0.5], ["Si", "2a", 0, 0, 0], ["Cl", "4g", 0.2341, 0.3467, 0], ["Cl", "4h", -0.0053, 0.2562, 0.5], ["Cl", "4h", 0.2497, 0.1016, 0.5]], "relaxed_in": "r²SCAN+rVV10", "starting_structure": "a guess, made by putting other elements into another crystal's structure, and relaxing or resizing it with learned potentials"}, "values": {"is_altermagnet": false, "largest_spin_moment_within_a_sphere_μB": 7.07, "best_other_order_less_best_altermagnet_meV_per_magnetic_atom": -9.7}, "ground_state": {"method": "r²SCAN+rVV10", "program": "dft", "energy_above_hull_meV_per_atom": 12, "magnetic_order": "antiferromagnetic"}, "notes_on_the_results": {"notes": ["In the calculated order, spins are opposed in all of the Gd2–Gd2 pairs at 3.89 Å and in half of the Gd1–Gd2 pairs at 3.89 Å. An element's sites are numbered as they come in the structure. The real crystal's pattern can be another.", "It isn't an altermagnet, since a translation takes one spin's atoms to the other's, which makes the two spins' bands the same at every k-point. Of the orders that were searched, the best altermagnet lies 9.7 meV per Gd higher. That compares the best order of each sort on the structure and k-points of the search's rougher runs, and so leaves out what each gains by relaxing.", "The remaining notes are on the crystal's structure and ground state.", "In its magnetic order, a distortion shifts atoms by up to 0.02 Å, which is averaged out in the structure that is given.", "r²SCAN+rVV10 can choose the wrong magnetic order in a metal."]}}